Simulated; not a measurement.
{"reaction": "Ru(NH2)Cl3 + NH3 → Ru(NH2)2Cl2 + HCl", "what": "Protolysis in the gas: the NH2 of NH3 takes the place of Cl on Ru, and that leaves with its H.", "about": "One reaction of two uncharged molecules in the gas. The first is a precursor for atomic layer or chemical vapour deposition, a fragment of one or the product of its earlier exchanges, and the other a co-reactant, etchant, by-product or radical that it may meet. Such reactions run where doses overlap, and are only analogues of those on a surface. The reaction was listed by rule, so the same pair may react faster in another way, and its molecules may never have been made. Each is taken as a monomer, though some, such as BH3 and many of Al's, dimerise. Formulas show which atoms are joined, and no multiple bonds.", "method": {"program": "PySCF 2.15.1, in Gaussian basis sets with density fitting. Elements beyond Kr have scalar-relativistic core potentials, and lighter ones no relativity.", "search": "The learned potential OrbMol-v2 searched each molecule's shapes, conformers and spins. It sought the path from random guesses with the bonds half made, and by drawing the free molecules together, and followed each saddle down on both sides. Isomers of one complex are taken to interconvert freely.", "structures": "The lowest few forms of each molecule and the lowest path's saddles were relaxed in ωB97X-D3(BJ), in def2-TZVP with def2-SVP on C and H. So were that path's intermediates, and the reactants' complex and the deepest one where the potential binds them by over 34 kJ/mol, in one whole spin. That functional also gave the harmonic vibrations (by finite differences), the dipoles, the Mayer bond orders and the Hirshfeld charges, whose free atoms are spherical, spin-restricted Hartree–Fock ones.", "energies": "Single points on those structures in def2-TZVPD, with no counterpoise correction. ωB97M-V is the main method, and each molecule has the spin that is lowest in it. Open shells are unrestricted, and so is a singlet saddle, pair's complex or molecule with a partly filled d shell, where ωB97X-D3(BJ) finds that lower. Those states were tested for stability only in that functional, from which the others start. The d⁰ molecules of Cr, Ru and Os were tested too, unless a doubt says otherwise, but are taken as open shells only where all four functionals prefer that by 8 kJ/mol or more, since exact exchange favours it. Other singlet molecules are restricted and untested. r²SCAN has no exact exchange, and usually puts barriers too low. Spin–orbit coupling is left out, but for the levels of free O, OH and halogen atoms, which are from separate first-order PBE0 runs in our DFT code.", "CCSD(T)": "On restricted Hartree–Fock orbitals with a frozen core, in def2-TZVPP, plus MP2's change on going to def2-QZVPP. It isn't extrapolated to a complete basis. Transition metals' outer s and p shells, and the d shells of Ga to Br and In to I, are correlated in these valence bases with no counterpoise correction, which overbinds their saddles and complexes (by up to 26 kJ/mol, or 39%, in a few tests in MP2).", "thermal_terms": "Ideal gases at 1 bar, of rigid rotors with unscaled harmonic vibrations, each in one conformer. The entropy of modes under about 100 cm⁻¹ is damped by Grimme's formula. All the methods share these terms.", "rates": "Transition-state theory from the free reactants over each saddle, with Eckart's tunnelling. That is in series with their meeting, as hard spheres 5 Å across, and with the products' parting, by detailed balance with such a meeting (or for a single product, with its falling apart at kT/h). They're forward rates, in the limit of high pressure, with any complex in a steady state. An error of 10 kJ/mol changes one eightfold at 300 °C. The shared entropies' error can be tenfold too, and isn't in the spread."}, "known_errors": ["Against measurements on small molecules, ωB97M-V missed three of our five marks. Its reaction enthalpies are off by 7 kJ/mol on average (8%) in 27 cases with no transition metal, which passed, and by 20 (24%) in 14 with one, which missed. Its 16 rates of abstraction are off threefold on average, which passed. Its 12 other rates are off twentyfold, and their changes between like cases by 106%, which missed. The worst are its only two of transition metals: Ti(NMe2)4 with NH3 is ten million times too slow, for no known reason, and Fe(CO)4 with H2, which changes spin, 20,000 times too fast. Its 20 activation energies are off by 7 kJ/mol (42%), which missed. In that order CCSD(T), which lacks that Ti case, is off by 6%, 16%, elevenfold, eightfold and 21%. Four more cases have no calculated rate. Nearly all the rates are of silanes and germanes, and none is of Mo, W, Ru, Rh or Ir, nor of an exchange between centres, a silylation, an addition to an oxo or a transfer of O.", "In 47 random cases with a rate, most of them small, a separate search from other random starts gave one over ten times higher in 1 (2%), by 300,000 times, and over ten times lower in 2.", "DFT refines only the potential's lowest saddle for a stage, unless that fails. "], "molecules": {"Ru(NH2)Cl3": {"spin": "singlet", "other_spins_over_it_kJ_mol": {"triplet": {"ωB97M-V": 27.1, "PW6B95-D3(BJ)": 22.9, "PBE0-D3(BJ)": 16.9, "r²SCAN-D4": 10.4}}, "reacting_bonds": ["Ru–Cl 2.23 Å, order 1.04"], "charges_e": ["Ru +0.54"], "dipole_D": 4.55, "symmetry_number": 1}, "NH3": {"spin": "singlet", "reacting_bonds": ["H–N 1.01 Å, order 1.00"], "dipole_D": 1.7, "symmetry_number": 3}, "Ru(NH2)2Cl2": {"spin": "singlet", "other_spins_over_it_kJ_mol": {"triplet": {"ωB97M-V": 33.9, "PW6B95-D3(BJ)": 32.4, "PBE0-D3(BJ)": 25.9, "r²SCAN-D4": 19.2}}, "reacting_bonds": ["Ru–N 1.82 Å, order 1.22"], "charges_e": ["Ru +0.57"], "dipole_D": 5.42, "symmetry_number": 1}, "HCl": {"spin": "singlet", "reacting_bonds": ["H–Cl 1.28 Å, order 0.99"], "dipole_D": 1.26, "symmetry_number": 1}}, "reaction_enthalpy_at_298_K_kJ_mol": {"ωB97M-V": 6.5, "PW6B95-D3(BJ)": 12.8, "PBE0-D3(BJ)": 10.2, "r²SCAN-D4": 12.0, "CCSD(T)": 5.1, "range": "7.7 kJ/mol, 83% of their mean size", "signs": "agree"}, "of_which_zero_point_kJ_mol": -4.9, "reaction_entropy_at_298_K_J_mol_K": -14.1, "ωB97M-V_reaction_free_energy_at_1_bar_kJ_mol": {"100 °C": 11.5, "200 °C": 12.5, "300 °C": 13.4, "400 °C": 14.0}, "paths": [{"whole_spin": "singlet", "tries": 312, "path": "The lowest found. A lower one may exist.", "stages": [{"saddle_between": "the reactants' complex and the products' complex, by descents in DFT", "imaginary_mode_cm-1": "656i", "enthalpy_over_the_free_reactants_at_298_K_kJ_mol": {"ωB97M-V": 1.6, "PW6B95-D3(BJ)": 9.8, "PBE0-D3(BJ)": -1.0, "r²SCAN-D4": -3.1, "CCSD(T)": 1.9, "range": "12.9 kJ/mol, of values near zero", "signs": "differ"}, "of_which_zero_point_kJ_mol": -2.3, "entropy_at_298_K_J_mol_K": -160.0, "parting": ["Ru–Cl 2.54 Å, order 0.47", "H–N 1.58 Å, order 0.19"], "forming": ["Ru–N 1.94 Å, order 0.91", "H–Cl 1.40 Å, order 0.72"], "charge_on_the_first_reactants_atoms_e": -0.08, "structure_Å": "Ru 0.00 0.00 0.00; Cl 2.31 0.64 -0.81; Cl -0.87 1.71 -1.09; Cl -2.01 -0.98 0.44; N 0.30 0.14 1.76; H 1.12 0.61 2.14; H -0.42 -0.13 2.42; N 0.72 -1.59 -0.86; H 1.79 -0.54 -1.35; H -0.01 -2.25 -1.12; H 1.41 -2.07 -0.30"}], "lowest_complexes_found": [{"what": "the reactants' complex", "enthalpy_over_the_free_reactants_at_298_K_kJ_mol": {"ωB97M-V": -134.1, "PW6B95-D3(BJ)": -126.2, "PBE0-D3(BJ)": -132.5, "r²SCAN-D4": -130.6, "range": "7.9 kJ/mol, 6% of their mean size", "signs": "agree"}, "entropy_at_298_K_J_mol_K": -156.0, "parting": ["Ru–Cl 2.21 Å, order 0.95", "H–N 1.02 Å, order 0.96"], "forming": ["Ru–N 2.15 Å, order 0.47", "H–Cl 2.63 Å, order 0.03"], "charge_on_the_first_reactants_atoms_e": -0.23}]}], "rates": {"°C": [100, 200, 300, 400], "log10_rate_constant_cm3_per_molecule_and_s": {"ωB97M-V": [-15.0, -14.7, -14.5, -14.3], "PW6B95-D3(BJ)": [-16.1, -15.6, -15.2, -14.9], "PBE0-D3(BJ)": [-14.6, -14.4, -14.3, -14.1], "r²SCAN-D4": [-14.3, -14.2, -14.1, -14.0], "CCSD(T)": [-15.0, -14.7, -14.5, -14.3], "range": [1.8, 1.4, 1.1, 0.9]}, "ωB97M-V_log10_chance_per_collision": [-5.7, -5.5, -5.3, -5.2], "ωB97M-V_limited_at_300_°C_by": "a saddle", "ωB97M-V_tunnelling_factor_at_the_highest_saddle": [1.0, 1.0, 1.0, 1.0]}, "doubts": ["Some of these results are doubtful; see the notes after them."], "notes_on_the_results": {"doubts": ["At 100 °C and 1 bar a complex's free energy in ωB97M-V is 76 kJ/mol under both the free reactants' and the products'. So once collisions have cooled it the pair can be held there, and the products may come far more slowly than this rate, which counts only free reactants."]}, "run_times": ["search over shapes, conformers and spins, with the learned potential OrbMol-v2, 4 runs (2 to 9 atoms): 10 to 57 s each on 4 vCPUs (AMD EPYC).", "ωB97X-D3(BJ) relaxations and vibrations, and single points in four functionals, in PySCF (7 atoms): 4,878 s on 16 vCPUs (AMD EPYC).", "ωB97X-D3(BJ) relaxations and vibrations, and single points in four functionals, in PySCF, 2 runs (2 to 4 atoms): 8 to 16 s each on 4 vCPUs (AMD EPYC).", "ωB97X-D3(BJ) relaxations and vibrations, and single points in four functionals, in PySCF (9 atoms): 1,760 s on 8 vCPUs (AMD EPYC).", "search for a reaction's path, with the learned potential OrbMol-v2, 2 runs (11 atoms): 324 to 331 s each on 16 vCPUs (AMD EPYC, Intel Xeon).", "ωB97X-D3(BJ) saddle search and vibrations, and single points in four functionals, in PySCF (11 atoms): 2,201 s on 8 vCPUs (AMD EPYC).", "ωB97X-D3(BJ) relaxation of a complex, its vibrations, and single points in four functionals, in PySCF (11 atoms): 1,274 s on 8 vCPUs (AMD EPYC).", "CCSD(T) in a triple-zeta basis, and MP2 in that and a quadruple-zeta one, in PySCF (11 atoms): 2,103 s on 16 vCPUs (AMD EPYC).", "CCSD(T) in a triple-zeta basis, and MP2 in that and a quadruple-zeta one, in PySCF, 2 runs (7 to 9 atoms): 464 to 1,063 s each on 8 vCPUs (AMD EPYC).", "CCSD(T) in a triple-zeta basis, and MP2 in that and a quadruple-zeta one, in PySCF, 2 runs (2 to 4 atoms): 4 to 8 s each on 4 vCPUs (AMD EPYC)."]}